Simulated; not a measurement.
{"title": "Diffusion of Si through HfB₂, as an interstitial", "method": "Plane-wave PAW DFT in our DFT code, in a neutral periodic cell of the ideal crystal, of fixed size, at 0 K, with no zero-point energy or spin–orbit coupling. The learned potentials PET-MAD-S 1.6 and PET-OMat-S 1.0 proposed starting structures, and give none of the values. r²SCAN relaxed them with quicker settings: a 2×2×2 k-mesh, a smearing of 0.2 eV, coarser grids, larger cores for a host's late metals, and plane waves that fade out around 390 eV. r²SCAN's energies are single points at those structures, on a 5×5×5 mesh (interpolated from a coarser one) with that cutoff at 390 eV and a search for lower electronic and magnetic states, and are extrapolated from a smearing of 0.1 eV to none. PBEsol, RPBE and optB86b-vdW gave single points on the coarse mesh, with spin only where r²SCAN has moments and with those structures stretched to each one's own lattice, and take r²SCAN's correction for the mesh.", "search": "As the barrier was high, each potential led a search of its own. In the one that is kept, the potential found 19 forms and tried 150 paths between them. Over both, r²SCAN made 77 relaxations, screened the saddles that could matter by single points, and made 67 climbing-image elastic bands, from bent starts. No saddle's vibrations were calculated. The search lets the guest push out a host atom that stays near, but adds no other defect to the ideal crystal. This is diffusion through the perfect lattice, while in a real film grain boundaries are often much faster.", "definitions": "The migration barrier is the highest saddle of the lowest path found on which the guest can travel without end, over the defect's lowest form. The highest saddle over the guest's own element is the solution energy plus the barrier. The guest comes from diamond-cubic Si. A relaxation volume is by how much the defect would swell the crystal at a fixed shape (which the bulk modulus also assumes), and directions are on the conventional cell's three axes.", "known_errors": "Interstitials' barriers in compounds haven't been checked against measurements. In tests, a final mesh 1.6 times as dense moved 9 barriers by 0.01 eV on average (0.4% of their size, and 0.03 eV at most), and 21 vacancies' formation energies by 0.03 eV on average (1.4% of their size, and 0.13 eV at most). Cells of twice the size moved 14 barriers by 0.09 eV on average (3.0% of their size, and 0.39 eV at most), and 12 vacancies' formation energies by 0.07 eV on average (2.3% of their size, and 0.29 eV at most). VASP in our DFT code's place moved 7 barriers by 0.01 eV on average (0.3% of their size, and 0.02 eV at most), and 4 vacancies' formation energies by 0.01 eV on average (0.3% of their size, and 0.02 eV at most). The search can miss a lower path or form. Of 53 routes that a test searched again, twice as hard and with other potentials, 4 ended with a saddle or a resting form over 0.1 eV lower, and 2 with one that much higher, by up to 23% of the barrier. ", "host": {"name": "HfB₂", "structure": "AlB₂ type", "space_group": "P6/mmm (191)", "r²SCAN lattice constants, Å": [3.137, 3.137, 3.479], "r²SCAN bulk modulus, GPa": 258, "supercell": "192 sites, at least 12.55 Å from their images", "formation energy, eV per atom": {"r²SCAN": -1.07, "PBEsol": -1.08, "RPBE": -0.98, "optB86b-vdW": -1.04}, "r²SCAN mean Bader charges, e": {"Hf": 1.7, "B": -0.85}, "r²SCAN chemical potentials, in eV from the pure elements'": {"Hf-rich": {"Hf": 0.0, "B": -1.6}, "B-rich": {"Hf": -3.21, "B": 0.0}}}, "no_result": "The highest saddle of the lowest path wasn't converged in r²SCAN.", "the lowest form, in r²SCAN": {"form": "The guest is on a site of B, 0.09 Å from its centre. Empty or shared site: B (1.7 Å from the guest). An atom of B (2.0 Å from the guest) lies off the sites, 1.46 Å from an atom of B. An atom of B (2.0 Å from the guest) lies off the sites, 1.46 Å from an atom of B.", "guest's nearest atoms' distances, Å": {"B": [1.98, 1.99, 2.01, 2.01]}, "guest's moment, μB": 0.0, "relaxation volume, Å³": 21.7, "atoms around the guest (x y z from it, Å)": "B -0.73 1.85 0.00; B 0.73 1.85 0.00; B -1.69 -1.08 0.00; B 1.69 -1.08 0.00; Hf -1.68 0.81 1.80; Hf -1.68 0.81 -1.80; Hf 0.00 -1.91 1.76; Hf 0.00 -1.91 -1.76; Hf 1.68 0.81 1.80; Hf 1.68 0.81 -1.80; B -3.20 -0.09 0.00; B 3.20 -0.09 0.00; B 1.60 -2.82 0.00; B -1.60 -2.82 0.00; B -1.92 2.78 0.00; B 1.92 2.78 0.00; B 0.00 -0.09 3.49; B 0.00 -0.09 -3.49"}, "run_times": ["r²SCAN relaxation of the perfect supercell, in our DFT code (192 atoms): 156 s on 16 vCPUs (AMD EPYC).", "r²SCAN single points at the full cutoff, on the fine mesh with a search for lower electronic states, and on the coarse mesh, in our DFT code (192 atoms): 618 s on 32 vCPUs (AMD EPYC).", "single points in PBEsol, RPBE, optB86b-vdW, in our DFT code (192 atoms): 311 s on 8 vCPUs (AMD EPYC).", "relaxations of a reference crystal or molecule in each functional, in our DFT code, 8 runs (2 to 36 atoms): 5 to 49 s each on 8 vCPUs (AMD EPYC).", "a search for forms and paths with the learned potential PET-OMat-S 1.0, which only proposes structures (193 atoms): 5,900 s on 8 vCPUs (Intel Xeon).", "a stretch of the search for the lowest path, which is many r²SCAN relaxations and elastic bands, in our DFT code, 4 runs (193 atoms): 2,739 to 10,261 s each on 16 vCPUs (AMD EPYC, Intel Xeon).", "a stretch of the search for the lowest path, which is many r²SCAN relaxations and elastic bands, in our DFT code, 3 runs (193 atoms): 1,191 to 2,772 s each on one H100.", "a search for forms and paths with the learned potential PET-MAD-S 1.6, which only proposes structures (193 atoms): 12,284 s on 8 vCPUs (AMD EPYC).", "r²SCAN single points at the full cutoff, on the fine mesh with a search for lower electronic states, and on the coarse mesh, in our DFT code, 2 runs (193 atoms): 42 to 52 s each on one H100.", "single points in PBEsol, RPBE, optB86b-vdW, in our DFT code (193 atoms): 19 s on one H100."]}